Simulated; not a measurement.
{"reaction": "MoOCl4 + BH3 → MoH(O)Cl3 + BH2Cl", "what": "Exchange of ligands in the gas: Cl on Mo changes places with H on the B of BH3.", "about": "One reaction of two uncharged molecules in the gas. The first is a precursor for atomic layer or chemical vapour deposition, a fragment of one or the product of its earlier exchanges, and the other a co-reactant, etchant, by-product or radical that it may meet. Such reactions run where doses overlap, and are only analogues of those on a surface. The reaction was listed by rule, so the same pair may react faster in another way, and its molecules may never have been made. Each is taken as a monomer, though some, such as BH3 and many of Al's, dimerise. Formulas show which atoms are joined, and no multiple bonds.", "method": {"program": "PySCF 2.15.1, in Gaussian basis sets with density fitting. Elements beyond Kr have scalar-relativistic core potentials, and lighter ones no relativity.", "search": "The learned potential OrbMol-v2 searched each molecule's shapes, conformers and spins. It sought the path from random guesses with the bonds half made, and by drawing the free molecules together, and followed each saddle down on both sides. Isomers of one complex are taken to interconvert freely.", "structures": "The lowest few forms of each molecule and the lowest path's saddles were relaxed in ωB97X-D3(BJ), in def2-TZVP with def2-SVP on C and H. So were that path's intermediates, and the reactants' complex and the deepest one where the potential binds them by over 34 kJ/mol, in one whole spin. That functional also gave the harmonic vibrations (by finite differences), the dipoles, the Mayer bond orders and the Hirshfeld charges, whose free atoms are spherical, spin-restricted Hartree–Fock ones.", "energies": "Single points on those structures in def2-TZVPD, with no counterpoise correction. ωB97M-V is the main method, and each molecule has the spin that is lowest in it. Open shells are unrestricted, and so is a singlet saddle, pair's complex or molecule with a partly filled d shell, where ωB97X-D3(BJ) finds that lower. Those states were tested for stability only in that functional, from which the others start. The d⁰ molecules of Cr, Ru and Os were tested too, unless a doubt says otherwise, but are taken as open shells only where all four functionals prefer that by 8 kJ/mol or more, since exact exchange favours it. Other singlet molecules are restricted and untested. r²SCAN has no exact exchange, and usually puts barriers too low. Spin–orbit coupling is left out, but for the levels of free O, OH and halogen atoms, which are from separate first-order PBE0 runs in our DFT code.", "CCSD(T)": "On restricted Hartree–Fock orbitals with a frozen core, in def2-TZVPP, plus MP2's change on going to def2-QZVPP. It isn't extrapolated to a complete basis. Transition metals' outer s and p shells, and the d shells of Ga to Br and In to I, are correlated in these valence bases with no counterpoise correction, which overbinds their saddles and complexes (by up to 26 kJ/mol, or 39%, in a few tests in MP2).", "thermal_terms": "Ideal gases at 1 bar, of rigid rotors with unscaled harmonic vibrations, each in one conformer. The entropy of modes under about 100 cm⁻¹ is damped by Grimme's formula. All the methods share these terms.", "rates": "Transition-state theory from the free reactants over each saddle, with Eckart's tunnelling. That is in series with their meeting, as hard spheres 5 Å across, and with the products' parting, by detailed balance with such a meeting (or for a single product, with its falling apart at kT/h). They're forward rates, in the limit of high pressure, with any complex in a steady state. An error of 10 kJ/mol changes one eightfold at 300 °C. The shared entropies' error can be tenfold too, and isn't in the spread."}, "known_errors": ["Against measurements on small molecules, ωB97M-V missed three of our five marks. Its reaction enthalpies are off by 7 kJ/mol on average (8%) in 27 cases with no transition metal, which passed, and by 20 (24%) in 14 with one, which missed. Its 16 rates of abstraction are off threefold on average, which passed. Its 12 other rates are off twentyfold, and their changes between like cases by 106%, which missed. The worst are its only two of transition metals: Ti(NMe2)4 with NH3 is ten million times too slow, for no known reason, and Fe(CO)4 with H2, which changes spin, 20,000 times too fast. Its 20 activation energies are off by 7 kJ/mol (42%), which missed. In that order CCSD(T), which lacks that Ti case, is off by 6%, 16%, elevenfold, eightfold and 21%. Four more cases have no calculated rate. Nearly all the rates are of silanes and germanes, and none is of Mo, W, Ru, Rh or Ir, nor of an exchange between centres, a silylation, an addition to an oxo or a transfer of O.", "In 47 random cases with a rate, most of them small, a separate search from other random starts gave one over ten times higher in 1 (2%), by 300,000 times, and over ten times lower in 2.", "DFT refines only the potential's lowest saddle for a stage, unless that fails. "], "molecules": {"MoOCl4": {"spin": "singlet", "reacting_bonds": ["Mo–Cl 2.27 Å, order 1.09"], "charges_e": ["Mo +0.82"], "dipole_D": 0.01, "symmetry_number": 4}, "BH3": {"spin": "singlet", "reacting_bonds": ["B–H 1.20 Å, order 0.98"], "charges_e": ["B +0.18"], "dipole_D": 0.0, "symmetry_number": 6}, "MoH(O)Cl3": {"spin": "singlet", "reacting_bonds": ["Mo–H 1.66 Å, order 0.90"], "charges_e": ["Mo +0.76"], "dipole_D": 0.32, "symmetry_number": 1}, "BH2Cl": {"spin": "singlet", "reacting_bonds": ["B–Cl 1.74 Å, order 1.32"], "charges_e": ["B +0.17"], "dipole_D": 0.64, "symmetry_number": 2}}, "reaction_enthalpy_at_298_K_kJ_mol": {"ωB97M-V": -58.8, "PW6B95-D3(BJ)": -46.2, "PBE0-D3(BJ)": -49.3, "r²SCAN-D4": -34.9, "CCSD(T)": -49.3, "range": "23.9 kJ/mol, 50% of their mean size", "signs": "agree"}, "of_which_zero_point_kJ_mol": 4.4, "reaction_entropy_at_298_K_J_mol_K": 31.7, "ωB97M-V_reaction_free_energy_at_1_bar_kJ_mol": {"100 °C": -70.7, "200 °C": -73.9, "300 °C": -77.0, "400 °C": -80.0}, "paths": [{"whole_spin": "singlet", "tries": 192, "path": "The lowest found. A lower one may exist.", "stages": [{"no_barrier": "On the potential the free reactants can fall together into an intermediate with both the old and the new bonds with no barrier. ωB97X-D3(BJ) single points at 19 places on that approach, from +2 to -63 kJ/mol over those molecules in their lowest spins, show none over 4 kJ/mol, though one between two of them wouldn't show, and that functional and basis tend to bind more than ωB97M-V does."}, {"no_saddle_in_DFT": "The potential has one between an intermediate with both the old and the new bonds and the products' complex. DFT converged one from it, but its descents didn't reach those minima.", "electronic_energy_of_the_potentials_saddle_over_the_free_reactants_kJ_mol": {"ωB97M-V": -71.1, "PW6B95-D3(BJ)": -66.7, "PBE0-D3(BJ)": -68.7, "r²SCAN-D4": -57.2, "range": "13.9 kJ/mol, 21% of their mean size", "signs": "agree"}}], "lowest_complexes_found": [{"what": "an intermediate with both the old and the new bonds", "enthalpy_over_the_free_reactants_at_298_K_kJ_mol": {"ωB97M-V": -68.9, "PW6B95-D3(BJ)": -75.9, "PBE0-D3(BJ)": -79.0, "r²SCAN-D4": -70.5, "range": "10.1 kJ/mol, 14% of their mean size", "signs": "agree"}, "entropy_at_298_K_J_mol_K": -147.7, "parting": ["Mo–Cl 2.67 Å, order 0.42", "B–H 1.38 Å, order 0.41"], "forming": ["Mo–H 1.81 Å, order 0.51", "B–Cl 1.86 Å, order 0.88"], "other_bonds_between_the_two": ["Mo–B 2.72 Å, order 0.22"], "charge_on_the_first_reactants_atoms_e": 0.18}]}], "rates": {"no_saddle": "The methods enter only by the reaction's free energy, so their agreement says nothing of the rate's error.", "°C": [100, 200, 300, 400], "log10_rate_constant_cm3_per_molecule_and_s": {"hard spheres": [-9.2, -9.2, -9.1, -9.1]}, "ωB97M-V_log10_chance_per_collision": [0.0, 0.0, 0.0, 0.0], "ωB97M-V_limited_at_300_°C_by": "the reactants' meeting, so this is only a ceiling, and the need to line up can make the real rate far lower"}, "doubts": ["Some of these results are doubtful; see the notes after them."], "notes_on_the_results": {"doubts": ["A stage of the singlet path has no saddle in DFT, and its rate takes that stage to be no bottleneck."]}, "run_times": ["search over shapes, conformers and spins, with the learned potential OrbMol-v2, 4 runs (4 to 6 atoms): 12 to 31 s each on 4 vCPUs (AMD EPYC).", "ωB97X-D3(BJ) relaxations and vibrations, and single points in four functionals, in PySCF, 2 runs (6 atoms): 203 to 326 s each on 8 vCPUs (AMD EPYC).", "ωB97X-D3(BJ) relaxations and vibrations, and single points in four functionals, in PySCF, 2 runs (4 atoms): 14 to 18 s each on 4 vCPUs (AMD EPYC).", "search for a reaction's path, with the learned potential OrbMol-v2, 2 runs (10 atoms): 157 to 257 s each on 16 vCPUs (AMD EPYC, Intel Xeon).", "ωB97X-D3(BJ) single points along a path, in PySCF (10 atoms): 235 s on 8 vCPUs (Intel Xeon).", "ωB97X-D3(BJ) saddle search and vibrations, and single points in four functionals, in PySCF (10 atoms): 4,017 s on 8 vCPUs (Intel Xeon).", "ωB97X-D3(BJ) relaxation of a complex, its vibrations, and single points in four functionals, in PySCF (10 atoms): 736 s on 8 vCPUs (Intel Xeon).", "CCSD(T) in a triple-zeta basis, and MP2 in that and a quadruple-zeta one, in PySCF, 2 runs (6 atoms): 295 to 504 s each on 8 vCPUs (AMD EPYC).", "CCSD(T) in a triple-zeta basis, and MP2 in that and a quadruple-zeta one, in PySCF, 2 runs (4 atoms): 5 to 42 s each on 4 vCPUs (AMD EPYC)."]}